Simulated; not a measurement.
{"series": "Adsorption of the hydrides of Si, P, S and Cl on a free monolayer of MoSe₂", "what_changes": "the element", "about": "These values are gathered from the members' own records, and the series may have further members that aren't given here. A pair of members is compared in the methods that have both. The methods disagree on it if two put it in opposite orders, each by more than any stated margin, and it's otherwise too close to tell if one is within that margin. Signs are counted likewise. A percentage is null where the mean size is within the margin. Agreement between methods doesn't show that they're right.", "quantities": [{"quantity": "adsorption energy, in eV", "methods_and_checks": ["Plane-wave PAW DFT, with one adsorbate in a periodic slab's cell. A learned potential proposed the poses, r²SCAN+rVV10 relaxed the best, and the other functionals took its lowest structure, which they relaxed again on metals and left as it was elsewhere, so another form may be lower in them. Each value is for the lowest structure found in which the adsorbate stays whole, counted from the clean slab and the free adsorbate, and is negative for binding. A member that reacted in every start, or in effect in its lowest structure, is missing. Reactions weren't searched for and no barrier was calculated, so a member with no remark on a lower product may be only metastable too. Members can also differ in their cell, as each one's coverage shows, and unlike surfaces in their slab's thickness and in how fully they're ended."], "members": [{"member": "SiH4", "note": "0.7 per nm²; no bond to the surface; its class is unchecked against measurements", "r²SCAN+rVV10": -0.18, "rev-vdW-DF2": -0.18, "RPBE-D3": -0.22, "HSE06-D3": -0.31, "ωB97M-V": -0.23}, {"member": "PH3", "note": "0.7 per nm²; no bond to the surface; its class is unchecked against measurements", "r²SCAN+rVV10": -0.18, "rev-vdW-DF2": -0.18, "RPBE-D3": -0.21, "HSE06-D3": -0.3, "ωB97M-V": -0.22}, {"member": "H2S", "note": "0.7 per nm²; no bond to the surface; its class is unchecked against measurements", "r²SCAN+rVV10": -0.16, "rev-vdW-DF2": -0.16, "RPBE-D3": -0.19, "HSE06-D3": -0.26, "ωB97M-V": -0.19}, {"member": "HCl", "note": "0.7 per nm²; hydrogen-bonded; its class is unchecked against measurements", "r²SCAN+rVV10": -0.17, "rev-vdW-DF2": -0.16, "RPBE-D3": -0.19, "HSE06-D3": -0.24, "ωB97M-V": -0.16}], "agreement": {"margin": 0.05, "all methods": {"on_each_member's_sign": {"agree": 4, "disagree": 0}, "on_each_pair's_order": {"agree": 0, "disagree": 0, "too_close_to_tell": 6}}, "rev-vdW-DF2 against r²SCAN+rVV10": {"on_each_member's_sign": {"agree": 4, "disagree": 0}, "on_each_pair's_order": {"agree": 0, "disagree": 0, "too_close_to_tell": 6}, "mean_difference": 0.0025, "mean_absolute_difference_as_percent_of_the_mean_size": 1.4, "mean_absolute_difference_in_changes_between_members_as_percent_of_their_mean_size": null}, "RPBE-D3 against r²SCAN+rVV10": {"on_each_member's_sign": {"agree": 4, "disagree": 0}, "on_each_pair's_order": {"agree": 0, "disagree": 0, "too_close_to_tell": 6}, "mean_difference": -0.03, "mean_absolute_difference_as_percent_of_the_mean_size": 17.4, "mean_absolute_difference_in_changes_between_members_as_percent_of_their_mean_size": null}, "HSE06-D3 against r²SCAN+rVV10": {"on_each_member's_sign": {"agree": 4, "disagree": 0}, "on_each_pair's_order": {"agree": 0, "disagree": 0, "too_close_to_tell": 6}, "mean_difference": -0.105, "mean_absolute_difference_as_percent_of_the_mean_size": 60.9, "mean_absolute_difference_in_changes_between_members_as_percent_of_their_mean_size": null}, "ωB97M-V against r²SCAN+rVV10": {"on_each_member's_sign": {"agree": 4, "disagree": 0}, "on_each_pair's_order": {"agree": 0, "disagree": 0, "too_close_to_tell": 6}, "mean_difference": -0.0275, "mean_absolute_difference_as_percent_of_the_mean_size": 18.8, "mean_absolute_difference_in_changes_between_members_as_percent_of_their_mean_size": null}}}]}